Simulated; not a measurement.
{"reaction": "Nb(CH3)3Cl2 + HCOOH → Nb(HCOO)(CH3)3Cl + HCl", "what": "Protolysis in the gas: the HCOO of HCOOH takes the place of Cl on Nb, and that leaves with its H.", "abbreviations": {"HCOO": "formate"}, "about": "One reaction of two uncharged molecules in the gas. The first is a precursor for atomic layer or chemical vapour deposition, a fragment of one or the product of its earlier exchanges, and the other a co-reactant, etchant, by-product or radical that it may meet. Such reactions run where doses overlap, and are only analogues of those on a surface. The reaction was listed by rule, so the same pair may react faster in another way, and its molecules may never have been made. Each is taken as a monomer, though some, such as BH3 and many of Al's, dimerise. Formulas show which atoms are joined, and no multiple bonds.", "method": {"program": "PySCF 2.15.1, in Gaussian basis sets with density fitting. Elements beyond Kr have scalar-relativistic core potentials, and lighter ones no relativity.", "search": "The learned potential OrbMol-v2 searched each molecule's shapes, conformers and spins. It sought the path from random guesses with the bonds half made, and by drawing the free molecules together, and followed each saddle down on both sides. Isomers of one complex are taken to interconvert freely.", "structures": "The lowest few forms of each molecule and the lowest path's saddles were relaxed in ωB97X-D3(BJ), in def2-TZVP with def2-SVP on C and H. So were that path's intermediates, and the reactants' complex and the deepest one where the potential binds them by over 34 kJ/mol, in one whole spin. That functional also gave the harmonic vibrations (by finite differences), the dipoles, the Mayer bond orders and the Hirshfeld charges, whose free atoms are spherical, spin-restricted Hartree–Fock ones.", "energies": "Single points on those structures in def2-TZVPD, with no counterpoise correction. ωB97M-V is the main method, and each molecule has the spin that is lowest in it. Open shells are unrestricted, and so is a singlet saddle, pair's complex or molecule with a partly filled d shell, where ωB97X-D3(BJ) finds that lower. Those states were tested for stability only in that functional, from which the others start. The d⁰ molecules of Cr, Ru and Os were tested too, unless a doubt says otherwise, but are taken as open shells only where all four functionals prefer that by 8 kJ/mol or more, since exact exchange favours it. Other singlet molecules are restricted and untested. r²SCAN has no exact exchange, and usually puts barriers too low. Spin–orbit coupling is left out, but for the levels of free O, OH and halogen atoms, which are from separate first-order PBE0 runs in our DFT code.", "CCSD(T)": "On restricted Hartree–Fock orbitals with a frozen core, in def2-TZVPP, plus MP2's change on going to def2-QZVPP. It isn't extrapolated to a complete basis. Transition metals' outer s and p shells, and the d shells of Ga to Br and In to I, are correlated in these valence bases with no counterpoise correction, which overbinds their saddles and complexes (by up to 26 kJ/mol, or 39%, in a few tests in MP2).", "thermal_terms": "Ideal gases at 1 bar, of rigid rotors with unscaled harmonic vibrations, each in one conformer. The entropy of modes under about 100 cm⁻¹ is damped by Grimme's formula. All the methods share these terms.", "rates": "Transition-state theory from the free reactants over each saddle, with Eckart's tunnelling. That is in series with their meeting, as hard spheres 5 Å across, and with the products' parting, by detailed balance with such a meeting (or for a single product, with its falling apart at kT/h). They're forward rates, in the limit of high pressure, with any complex in a steady state. An error of 10 kJ/mol changes one eightfold at 300 °C. The shared entropies' error can be tenfold too, and isn't in the spread."}, "known_errors": ["Against measurements on small molecules, ωB97M-V missed three of our five marks. Its reaction enthalpies are off by 7 kJ/mol on average (8%) in 27 cases with no transition metal, which passed, and by 20 (24%) in 14 with one, which missed. Its 16 rates of abstraction are off threefold on average, which passed. Its 12 other rates are off twentyfold, and their changes between like cases by 106%, which missed. The worst are its only two of transition metals: Ti(NMe2)4 with NH3 is ten million times too slow, for no known reason, and Fe(CO)4 with H2, which changes spin, 20,000 times too fast. Its 20 activation energies are off by 7 kJ/mol (42%), which missed. In that order CCSD(T), which lacks that Ti case, is off by 6%, 16%, elevenfold, eightfold and 21%. Four more cases have no calculated rate. Nearly all the rates are of silanes and germanes, and none is of Mo, W, Ru, Rh or Ir, nor of an exchange between centres, a silylation, an addition to an oxo or a transfer of O.", "In 47 random cases with a rate, most of them small, a separate search from other random starts gave one over ten times higher in 1 (2%), by 300,000 times, and over ten times lower in 2.", "DFT refines only the potential's lowest saddle for a stage, unless that fails. "], "molecules": {"Nb(CH3)3Cl2": {"spin": "singlet", "reacting_bonds": ["Nb–Cl 2.32 Å, order 1.15"], "charges_e": ["Nb +0.79"], "dipole_D": 0.05, "symmetry_number": 6}, "HCOOH": {"spin": "singlet", "reacting_bonds": ["H–O 0.97 Å, order 0.95"], "dipole_D": 1.52, "symmetry_number": 1}, "Nb(HCOO)(CH3)3Cl": {"search": "This form is from a further search, which made its ligands change places. It's 5 kJ/mol under the first search's in ωB97M-V, from which the path was sought.", "spin": "singlet", "reacting_bonds": ["Nb–O 2.22 Å, order 0.53; summed over that group's 2 donor atoms, 1.05"], "charges_e": ["Nb +0.82"], "dipole_D": 2.58, "symmetry_number": 1}, "HCl": {"spin": "singlet", "reacting_bonds": ["H–Cl 1.28 Å, order 0.99"], "dipole_D": 1.26, "symmetry_number": 1}}, "reaction_enthalpy_at_298_K_kJ_mol": {"ωB97M-V": 10.9, "PW6B95-D3(BJ)": 16.0, "PBE0-D3(BJ)": 22.5, "r²SCAN-D4": 13.3, "CCSD(T)": 6.4, "range": "16.1 kJ/mol, 116% of their mean size", "signs": "agree"}, "of_which_zero_point_kJ_mol": -7.7, "reaction_entropy_at_298_K_J_mol_K": -34.2, "ωB97M-V_reaction_free_energy_at_1_bar_kJ_mol": {"100 °C": 22.9, "200 °C": 25.1, "300 °C": 26.9, "400 °C": 28.4}, "paths": [{"whole_spin": "singlet", "tries": 128, "path": "The lowest found. A lower one may exist.", "stages": [{"imaginary_mode_cm-1": "231i", "enthalpy_over_the_free_reactants_at_298_K_kJ_mol": {"ωB97M-V": 1.4, "PW6B95-D3(BJ)": 7.1, "PBE0-D3(BJ)": 2.6, "r²SCAN-D4": -6.1, "CCSD(T)": 4.5, "range": "13.2 kJ/mol, of values near zero", "signs": "differ"}, "of_which_zero_point_kJ_mol": -7.0, "entropy_at_298_K_J_mol_K": -183.2, "parting": ["Nb–Cl 2.91 Å, order 0.39", "H–O 1.36 Å, order 0.28"], "forming": ["Nb–O 2.07 Å, order 0.53; summed over that group's 2 donor atoms, 0.55", "H–Cl 1.44 Å, order 0.67"], "charge_on_the_first_reactants_atoms_e": 0.05, "structure_Å": "Nb 0.00 0.00 0.00; C 1.51 1.43 -0.46; H 1.60 1.78 -1.50; H 2.49 1.08 -0.11; H 1.17 2.27 0.18; C -1.25 0.83 1.52; H -2.00 1.50 1.07; H -1.76 0.02 2.06; H -0.64 1.39 2.24; C -1.04 -1.63 -0.89; H -1.22 -1.61 -1.97; H -0.56 -2.58 -0.62; H -2.01 -1.55 -0.35; Cl 1.61 -1.03 -2.20; Cl 1.24 -1.24 1.46; O -1.05 1.07 -1.43; C -1.01 1.21 -2.70; H -1.77 1.90 -3.12; O -0.22 0.66 -3.48; H 0.69 -0.17 -2.91"}], "lowest_complexes_found": [{"what": "the reactants' complex", "enthalpy_over_the_free_reactants_at_298_K_kJ_mol": {"ωB97M-V": -35.3, "PW6B95-D3(BJ)": -29.3, "PBE0-D3(BJ)": -29.3, "r²SCAN-D4": -33.0, "range": "6.0 kJ/mol, 19% of their mean size", "signs": "agree"}, "entropy_at_298_K_J_mol_K": -161.9, "parting": ["Nb–Cl 2.40 Å, order 0.94", "H–O 0.99 Å, order 0.89"], "forming": ["Nb–O 2.57 Å, order 0.18", "H–Cl 2.14 Å, order 0.13"], "charge_on_the_first_reactants_atoms_e": -0.09}]}], "rates": {"°C": [100, 200, 300, 400], "log10_rate_constant_cm3_per_molecule_and_s": {"ωB97M-V": [-16.2, -15.9, -15.6, -15.5], "PW6B95-D3(BJ)": [-16.9, -16.5, -16.2, -15.9], "PBE0-D3(BJ)": [-16.3, -16.0, -15.8, -15.5], "r²SCAN-D4": [-15.1, -15.1, -15.0, -14.9], "CCSD(T)": [-16.6, -16.2, -15.9, -15.7], "range": [1.8, 1.4, 1.2, 1.0]}, "ωB97M-V_log10_chance_per_collision": [-6.7, -6.5, -6.3, -6.1], "ωB97M-V_limited_at_300_°C_by": "a saddle", "ωB97M-V_tunnelling_factor_at_the_highest_saddle": [1.0, 1.0, 1.0, 1.0]}, "run_times": ["search over shapes, conformers and spins, with the learned potential OrbMol-v2, 4 runs (2 to 18 atoms): 10 to 65 s each on 4 vCPUs (AMD EPYC).", "ωB97X-D3(BJ) relaxations and vibrations, and single points in four functionals, in PySCF, 3 runs (15 to 18 atoms): 662 to 1,882 s each on 8 vCPUs (AMD EPYC).", "ωB97X-D3(BJ) relaxations and vibrations, and single points in four functionals, in PySCF, 2 runs (2 to 5 atoms): 8 to 63 s each on 4 vCPUs (AMD EPYC).", "search for a reaction's path, with the learned potential OrbMol-v2, 2 runs (20 atoms): 592 to 793 s each on 16 vCPUs (AMD EPYC).", "ωB97X-D3(BJ) saddle search and vibrations, and single points in four functionals, in PySCF (20 atoms): 2,119 s on 8 vCPUs (AMD EPYC).", "ωB97X-D3(BJ) relaxation of a complex, its vibrations, and single points in four functionals, in PySCF (20 atoms): 2,545 s on 8 vCPUs (AMD EPYC).", "CCSD(T) in a triple-zeta basis, and MP2 in that and a quadruple-zeta one, in PySCF, 2 runs (18 to 20 atoms): 6,278 to 10,221 s each on 32 vCPUs (AMD EPYC).", "CCSD(T) in a triple-zeta basis, and MP2 in that and a quadruple-zeta one, in PySCF (15 atoms): 2,659 s on 16 vCPUs (Intel Xeon).", "CCSD(T) in a triple-zeta basis, and MP2 in that and a quadruple-zeta one, in PySCF, 2 runs (2 to 5 atoms): 4 to 26 s each on 4 vCPUs (AMD EPYC).", "search for forms with the ligands in other places, with the learned potential OrbMol-v2 (18 atoms): 33 s on 4 vCPUs (Intel Xeon)."]}